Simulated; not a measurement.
{"property": "cleavage", "host": "ScN", "host_structure": "rock-salt", "plane": "(1 1 0)", "series": ["The cleavage of rock-salt ScN", "The cleavage of rock-salt crystals on (1 1 0)"], "definition": "The work of separation is the energy to part the crystal at a cut, per unit area, and so is the sum of the two new faces' energies. The rigid one moves the two sides apart with no atom relaxed, and the traction is its slope with the opening. The cut is the one with the lowest relaxed work that was found in the plane's own cell, and the lowest work also counts any wider cell that was searched. Griffith's toughness is the stress intensity at which a sharp mode-I crack on this plane releases the lowest work, by anisotropic elasticity in plane strain. It is given as a range over the directions of the crack's front. It leaves out lattice trapping and plastic flow, so a ductile metal's real toughness is far higher. The z axis is the plane's normal, so a slab's upper face is (1 1 0).", "method": "r²SCAN in VASP 6.6.1 (a patched build), on 20 atoms that are 15.9 Å thick, in a cell of 3.18 × 4.50 Å, with about 12.5 Å of vacuum once they're apart. The learned potential PET-MAD ranked 3 cuts of the plane's own cell, and searched the lowest for other forms, in 36 relaxations from shakes and bursts of heat. It searched 3 doubled cells and the 2×2 one likewise, for reconstructions and stepped cuts, in 4900 more. r²SCAN then relaxed the starts that are listed, and every value and structure here is DFT's. No atom was added or removed, and a reconstruction of a longer period would be missed. Forms in which N or O pairs as in a molecule were left out, where there was any other. Proposed forms in which a layer peels off were left out, since in a metastable crystal they begin another phase. So were clean faces on which the search's heat or hard shakes had put an atom on another element's site, or sunk one metal below another, which takes diffusion. The slab's middle, with 4 of its atoms, was held as in the crystal. The rest was relaxed on 16 k-points, and the energy is on 32 k-points, with Gaussian smearing of 0.07 eV and, where its faces differ, a dipole correction. A relaxation had that only if the slab has a gap and its two vacuum levels differ by over 1 eV. The closed cell has the same points in the plane, and its cut was opened by lengthening its third vector. All values are from plane waves to 600 eV and the PAW datasets Sc_sv_GW and N_GW_new. Stresses were corrected for the basis's Pulay stress. Moments, parallel on each face, were tried on the atoms that lose bonds, in the rigid cut and in any low slab with a gap under 0.6 eV. A magnetic state is given if it's over 4 meV lower, so where moments are just setting in, a traction can be too high by a few per cent of the peak. PBEsol and r²SCAN+rVV10 repeated the key energies, and the traction at r²SCAN's peak, as single points on its structures, strained to their own lattices, but for r²SCAN+rVV10, which is on r²SCAN's. HSE06 repeated the relaxed work on the unstrained structures and 16 k-points, with r²SCAN's change to the finer mesh added. The other functionals had the starting moments of r²SCAN's magnetic states, and tried no others. Bader's charges are from critic2. Neighbours are listed out to 2.74 Å, or to 1.22 times the nearest one's distance if that is more, and gaps are those on the k-mesh. There is no spin–orbit coupling, zero-point motion or temperature.", "known_errors": "On the cases calculated so far, the main method missed its check against published measurements, most of them taken from abstracts or at second hand: Griffith's toughness was off by 31% (0.18 MPa√m) at the median of 37 measured planes of brittle crystals, and too low in 25, and the order was right in 92% of the pairs whose measurements differ by over 30%. The plane of lowest toughness was one that is seen to cleave most readily in 36 of 47 crystals. In a sample of planes, a finer k-mesh or a thicker slab moved the work by under 1%, but by 3% where a face reconstructs deeply. Single points in a second code, our DFT code, on the same structures gave most works within 2%, and all within about 4%. With dispersion a slab still attracts its images: twice the vacuum raised such functionals' works by up to 0.013 J/m², which is 3% of a layered crystal's. A harder search of the wider cells was then added wherever a wider form competes, except in metallic elements, but such a plane may have a still lower one. The traction is that of the cut of the lowest rigid work, and on the learned potential another cut's peak is over 10% lower in 4% of planes.", "rigid_work_of_separation_J_per_m2": {"r2SCAN": 6.68, "PBEsol": 6.46, "r2SCAN+rVV10": 7.15}, "relaxed_work_of_separation_J_per_m2": {"r2SCAN": 5.91, "PBEsol": 5.8, "r2SCAN+rVV10": 6.4, "HSE06": 5.93}, "relaxed_work_of_separation_in_a_wider_cell_J_per_m2": {"r2SCAN": 4.22, "PBEsol": 4.18, "r2SCAN+rVV10": 4.74, "HSE06": 4.12}, "agreement_on_the_lowest_work": "The methods span 0.62 J/m², or 14% of their mean size.", "peak_traction_GPa": {"r2SCAN": 42.0, "PBEsol": 41.3, "r2SCAN+rVV10": 43.4}, "agreement_on_the_traction": "The methods span 2.1 GPa, or 5% of their mean size.", "opening_at_the_peak_r2SCAN_ang": 0.6, "Griffith_toughness_r2SCAN_MPa_sqrt_m": [1.31, 1.34], "stiffness_along_the_normal_r2SCAN_GPa": 444, "cut": {"bonds_broken_in_the_cell": "4 Sc–N of 2.25 Å", "outermost_atoms": "1 Sc + 1 N on both faces", "gap_between_its_atomic_planes_ang": 1.59, "bonds_broken_per_nm2": 28.0, "rigid_work_per_broken_bond_r2SCAN_eV": 1.49}, "perfect_crystal_r2SCAN": {"space_group": "Fm-3m (225)", "conventional_cell_to_which_the_indices_refer": {"a_ang": 4.497}, "gap_eV": 0.33, "atoms": [{"element": "Sc", "neighbours_ang": "6 N at 2.249", "bader_charge_e": 1.87}, {"element": "N", "neighbours_ang": "6 Sc at 2.249", "bader_charge_e": -1.87}]}, "rigid_opening_r2SCAN": {"columns": ["opening_ang", "energy_J_per_m2", "traction_GPa", "gap_eV"], "rows": ["0 | 0.0 | -0.22 | 0.32", "0.15 | 0.17 | 21.4 | 0.32", "0.3 | 0.594 | 34.1 | 0.33", "0.45 | 1.158 | 40.3 | 0.32", "0.6 | 1.781 | 42.0 | 0.31", "0.8 | 2.605 | 40.0 | 0.3", "1.05 | 3.536 | 34.2 | 0.23", "1.4 | 4.57 | 25.0 | 0.15", "1.9 | 5.535 | 14.5 | 0.09", "2.6 | 6.213 | 6.12 | 0.06", "3.6 | 6.553 | 1.78 | 0.04", "apart | 6.676 | – | 0.04"]}, "starts_on_the_coarser_mesh_r2SCAN": [{"start": "the rigid cut", "work_J_per_m2": 5.91, "ended": "as the one given"}, {"start": "a shake of the best", "work_J_per_m2": 5.91}, {"start": "the potential's lowest", "cells": 2, "cut": "another, which is stepped", "work_J_per_m2": 4.22, "ended": "as the one given"}, {"start": "a shake of the best", "cells": 2, "cut": "another, which is stepped", "work_J_per_m2": 4.22}], "relaxed_slab_r2SCAN": {"slab_gap_eV": 0.52, "ionisation_energy_of_the_highest_filled_level_which_may_be_a_surface_state_eV": 3.39, "outermost_atoms_of_either_face": [{"element": "N", "depth_ang": 0.0, "moved_outwards_ang": -0.1, "moved_sideways_ang": 0.0, "neighbours_ang": "2 Sc at 2.108, 2 Sc at 2.249", "bader_charge_e": -1.8}, {"element": "Sc", "depth_ang": 0.01, "moved_outwards_ang": -0.11, "moved_sideways_ang": 0.0, "neighbours_ang": "2 N at 2.100, 2 N at 2.249", "bader_charge_e": 1.79}, {"element": "Sc", "depth_ang": 1.38, "moved_outwards_ang": 0.11, "moved_sideways_ang": 0.0, "neighbours_ang": "2 N at 2.108, 2 N at 2.249, 2 N at 2.350", "bader_charge_e": 1.85}, {"element": "N", "depth_ang": 1.38, "moved_outwards_ang": 0.11, "moved_sideways_ang": 0.0, "neighbours_ang": "2 Sc at 2.100, 2 Sc at 2.249, 2 Sc at 2.347", "bader_charge_e": -1.84}], "structure": {"cell_ang": [[3.18, 0.0, 0.0], [0.0, 4.497, 0.0], [0.0, 0.0, 26.8]], "atoms_ang": ["Sc 1.590 2.249 6.362", "N -1.590 -4.497 6.349", "Sc 3.180 4.497 7.733", "N 0.000 -2.249 7.733", "Sc 4.770 6.746 9.460", "N 1.590 0.000 9.464", "Sc 6.360 8.995 10.981", "N 3.180 2.249 10.973", "Sc 7.950 11.243 12.610", "N 4.770 4.497 12.610", "Sc 9.540 13.492 14.200", "N 6.360 6.746 14.200", "Sc 11.130 15.740 15.829", "N 7.950 8.995 15.837", "Sc 12.720 17.989 17.351", "N 9.540 11.243 17.346", "Sc 14.310 20.238 19.077", "N 11.130 13.492 19.077", "Sc 15.900 22.486 20.449", "N 12.720 15.740 20.461"]}}, "slab_in_the_wider_cell_r2SCAN": {"cell": "4.50 × 6.36 Å", "sort": "a stepped cut, which shares the atoms otherwise between the sides", "slab_gap_eV": 0.66, "ionisation_energy_of_the_highest_filled_level_which_may_be_a_surface_state_eV": 3.76, "outermost_atoms_of_either_face": [{"element": "N", "depth_ang": 0.0, "neighbours_ang": "2 Sc at 2.085, 2 Sc at 2.249", "bader_charge_e": -1.84}, {"element": "Sc", "depth_ang": 0.02, "neighbours_ang": "2 N at 2.073, 2 N at 2.249", "bader_charge_e": 1.82}, {"element": "N", "depth_ang": 1.45, "neighbours_ang": "1 Sc at 2.073, 1 Sc at 2.197, 1 Sc at 2.208, 2 Sc at 2.249", "bader_charge_e": -1.82}, {"element": "Sc", "depth_ang": 1.46, "neighbours_ang": "1 N at 2.085, 1 N at 2.160, 3 N at 2.246", "bader_charge_e": 1.83}], "structure": {"cell_ang": [[0.0, 4.497, 0.0], [-6.36, 0.0, 0.0], [0.0, 0.0, 28.4]], "atoms_ang": ["Sc 1.591 -2.249 6.455", "N 0.088 -2.249 7.884", "Sc 6.461 -4.498 7.891", "N 1.591 0.000 6.433", "Sc 3.081 -4.498 7.891", "N 1.591 -4.498 9.454", "Sc 7.951 -6.746 9.503", "N 3.093 -2.249 7.884", "Sc 4.771 -6.746 9.303", "N 3.184 -6.746 11.036", "Sc 9.556 -8.995 11.034", "N 4.771 -4.498 9.361", "Sc 6.346 -8.995 11.034", "N 4.771 -8.995 12.610", "Sc 11.131 -11.243 12.610", "N 6.357 -6.746 11.036", "Sc 7.951 -11.243 12.610", "N 6.361 -11.243 14.200", "Sc 12.721 -13.492 14.200", "N 7.951 -8.995 12.610", "Sc 9.541 -13.492 14.200", "N 7.951 -13.492 15.790", "Sc 14.311 -15.741 15.790", "N 9.541 -11.243 14.200", "Sc 11.131 -15.741 15.790", "N 9.544 -15.741 17.365", "Sc 15.916 -17.989 17.366", "N 11.131 -13.492 15.790", "Sc 12.706 -17.989 17.366", "N 11.131 -17.989 19.039", "Sc 17.491 -20.238 19.097", "N 12.717 -15.741 17.365", "Sc 14.311 -20.238 18.897", "N 12.809 -20.238 20.516", "Sc 19.181 -22.487 20.509", "N 14.311 -17.989 18.946", "Sc 15.801 -22.487 20.509", "N 14.311 -22.487 21.967", "Sc 20.671 -24.735 21.945", "N 15.813 -20.238 20.516"]}}, "run_times": ["r²SCAN relaxation of the crystal, in VASP (2 atoms): 120 s on 16 vCPUs (Intel Xeon).", "a search of cuts and their faces on the learned potential PET-MAD (20 atoms): 87 s on 16 vCPUs (AMD EPYC).", "r²SCAN relaxation of a slab, in VASP (20 atoms): 654 s on 16 vCPUs (AMD EPYC).", "r²SCAN trial of moments, in VASP (20 atoms): 458 s on 16 vCPUs (Intel Xeon).", "r²SCAN relaxation of a slab, from a shake, in VASP (20 atoms): 1,186 s on 16 vCPUs (AMD EPYC).", "r²SCAN single point of the closed cell, in VASP, 2 runs (20 atoms): 110 to 153 s each on 16 vCPUs (AMD EPYC).", "r²SCAN single point of a slab, in VASP, 3 runs (20 atoms): 190 to 827 s each on 16 vCPUs (AMD EPYC, Intel Xeon).", "r²SCAN single point of a partly opened cut, in VASP, 10 runs (20 atoms): 154 to 271 s each on 16 vCPUs (AMD EPYC, Intel Xeon).", "PBEsol relaxation of the crystal, in VASP (2 atoms): 17 s on 16 vCPUs (AMD EPYC).", "PBEsol single point of the closed cell, in VASP (20 atoms): 91 s on 16 vCPUs (AMD EPYC).", "PBEsol single point of a slab, in VASP, 2 runs (20 atoms): 163 to 230 s each on 16 vCPUs (AMD EPYC).", "PBEsol single point of a partly opened cut, in VASP (20 atoms): 137 s on 16 vCPUs (AMD EPYC).", "r²SCAN+rVV10 single point of the closed cell, in VASP (20 atoms): 159 s on 16 vCPUs (AMD EPYC).", "r²SCAN+rVV10 single point of a slab, in VASP, 2 runs (20 atoms): 394 to 404 s each on 16 vCPUs (AMD EPYC).", "r²SCAN+rVV10 single point of a partly opened cut, in VASP (20 atoms): 215 s on 16 vCPUs (AMD EPYC).", "HSE06 single point of the closed cell, in VASP (20 atoms): 2,950 s on 32 vCPUs (AMD EPYC).", "HSE06 single point of a slab, in VASP, 3 runs (20 to 40 atoms): 3,269 to 7,740 s each on 32 vCPUs (AMD EPYC, Intel Xeon).", "a search of faces in a wider cell on the learned potential PET-MAD, 9 runs (40 to 80 atoms): 900 to 7,502 s each on 16 vCPUs (AMD EPYC).", "r²SCAN relaxation of a slab, in VASP, 2 runs (40 atoms): 394 to 1,074 s each on 32 vCPUs (AMD EPYC).", "r²SCAN relaxation of a slab, from a shake, in VASP (40 atoms): 3,982 s on 32 vCPUs (AMD EPYC).", "r²SCAN single point of a slab, in VASP, 4 runs (40 atoms): 504 to 1,192 s each on 32 vCPUs (AMD EPYC, Intel Xeon).", "PBEsol single point of a slab, in VASP, 2 runs (40 atoms): 344 to 1,560 s each on 32 vCPUs (AMD EPYC).", "r²SCAN+rVV10 single point of a slab, in VASP, 2 runs (40 atoms): 682 to 885 s each on 32 vCPUs (AMD EPYC).", "r²SCAN phonons and stiffness of the unstrained crystal, in VASP (32 atoms): 415 s on 32 vCPUs (AMD EPYC)."]}